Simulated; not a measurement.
{"material": "Cmcm V₂B₃(010) on P6₃mc AlN(10-10)", "family": "metals on semiconductors and insulators", "design": {"substrate": "AlN", "film": "V2B3", "fit": 1}, "method": "One abrupt interface between two stoichiometric slabs in vacuum, at 0 K, with the film strained to the substrate. Indices are on the axes of each space group's standard setting. Each crystal was relaxed beforehand in r²SCAN+rVV10 in VASP. The learned potential PET-MAD ranked its faces and endings, and with D3 chose the arrangement, and but for magnetic metals and some other magnets set the film's thinning and inner displacements and each slab's far face, which DFT holds as they are. r²SCAN+rVV10 in our DFT code (PAW, 480 eV, dipole correction) relaxed up to 6 Å on each side of the interface, and the same atoms of each slab alone, for up to three pairs of endings. The values are those of the pair with the highest work of separation less the cost of its two cuts, which is the potential's less what the bare slabs gain in DFT. Band edges are those of the unstrained bulk crystals in HSE06, plus any spin–orbit shift from r²SCAN in VASP, lined up by the atoms' potentials in each slab's middle, and followed to the interface along any field there.", "check_against_measurements": {"summary": "The barriers were compared with published measurements on 249 pairs, whatever face was measured and with a pair's two barriers related by its measured gap, and were 0.45 eV off for electrons and 0.53 for holes (root mean square), with the largest misses on wide gaps. Their differences between two substrates under one metal beat predicting none, though for electrons only narrowly without the gaps of over 5 eV, but those between two metals on one substrate didn't: they were 0.44 eV off against 0.38, though 70% of those measured at 0.2 eV or more had the right sign. The works were compared with those of 62 pairs, mostly from liquid drops on ceramics or glass and then raised by 28% (the median by which the solid metals' calculated surface energies exceed their liquids' measured surface tensions), and were 0.76 J/m² too high on average, most of all on nitrides, SiC and diamond, and their differences were worse than predicting none (1.04 against 0.54 J/m²). The dipole is unchecked. Where two metals' barriers were calculated to differ by 0.65 eV or more, the measured difference was typically a third of that, so a ranking of metals is the calculation's, and may not hold in real contacts. The 25 electron barriers that were calculated at 0.6 eV or less, with 1.5 eV or more for holes, were 0.5 eV too low on average. About a fifth of the library was added after this comparison: most of its magnets, ordered alloys and semimetals, every crystal of over 24 atoms, and those with Pr, Nd or a noble gas. Eleven electron barriers with those metals, seven of them Cr's, were then 0.77 eV off, or 0.43 without Cr on BN, which was 2.2 eV too low. Three more were stopped unfinished.", "properties": {"electron barrier": {"bar": "missed, with an error in a change of substrate of 0.63 eV, against a bar of 0.40 and 1.31 for predicting no change", "least_change_taken_as_resolved": "0.65 eV"}, "hole barrier": {"bar": "missed, with an error in a change of substrate of 0.80 eV, against a bar of 0.40 and 1.71 for predicting no change", "least_change_taken_as_resolved": "0.8 eV"}}, "failed": {"a barrier's change between two metals on one substrate": "an error of 0.44 eV, against a bar of 0.40 and 0.38 for predicting no change", "work of separation": "an error in a change of 1.04 J/m², against a bar of 0.45 and 0.54 for predicting no change"}}, "known_limit": "Against measurements of liquid metals on crystals with a gap, this method's works of separation did worse than predicting no change. They are those of ideal, clean faces, and can be many times the measured ones, above all on diamond, SiC and nitrides.", "warnings": ["Nothing tests how far the two crystals would react in time, or whether this interface could be grown. Other faces, endings or oxygen contents can give very different values."], "substrate": {"formula": "AlN", "space_group": "P6_3mc", "lattice_lengths_A": [3.102, 3.102, 4.972], "face": "(10-10)", "cells_in_the_ending": 1, "outer_planes_before_relaxing": "AlN, AlN at 0.9 Å, AlN at 2.7 Å", "on_the_relaxed_bare_face": "each element's outermost atom lies at a depth of 0.0 Å for N and 0.2 Å for Al", "hse06_gap_eV": 5.64, "r2scan_rvv10_gap_without_spin_orbit_coupling_eV": 4.88, "spin_orbit_coupling_included": false, "bare_ionisation_energy_eV": 6.85, "bare_electron_affinity_eV": 1.21}, "film": {"formula": "V2B3", "space_group": "Cmcm", "lattice_lengths_A": [3.02, 18.328, 2.968], "face": "(010)", "cells_in_the_ending": 1, "outer_planes_before_relaxing": "V, B at 0.7 Å, B at 1.6 Å, V at 2.5 Å", "on_the_relaxed_bare_face": "each element's outermost atom lies at a depth of 0.0 Å for V and 0.5 Å for B", "note": "The lattice lengths are the unstrained crystal's, and the bare levels the strained film's.", "bare_work_function_eV": 4.04}, "fit": "5 cells of V₂B₃(010) on 3 of AlN(10-10), with [100] along [1-210], in 46.3 Å² and 184 atoms; the film is strained by +2.7% and +0.5% in the plane and −0.4% along its normal", "values": {"electron_barrier_eV": 2.72, "hole_barrier_eV": 2.93, "work_of_separation_J_per_m2": 2.79, "shortest_distance_across_A": 2.03, "interface_dipole_eV": 0.11}, "standard_errors": {}, "definitions": {"electron_barrier_eV": "The substrate's conduction edge less the Fermi level.", "hole_barrier_eV": "The Fermi level less the substrate's valence edge.", "work_of_separation_J_per_m2": "The energy to part the interface into two relaxed slabs, with the film still strained.", "shortest_distance_across_A": "The shortest distance between an atom of the substrate and one of the film.", "interface_dipole_eV": "How far joining raises the film's levels against the substrate's, from where a common vacuum level puts them."}, "search": ["the learned potential PET-MAD, with D3's dispersion, relaxed 32 placings, and has a work of separation of 2.96 J/m² for this one", "AlN ends, before relaxing and in one cell of its face, in AlN, AlN at 0.9 Å, AlN at 2.7 Å", "V₂B₃ ends, before relaxing and in one cell of its face, in V, B at 0.7 Å, B at 1.6 Å, V at 2.5 Å"], "other_endings": [], "bonding": "shortest distance across 2.03 Å (V–N, the film's atom first); contacts within 1.17 times their covalent radii and 0.7 Å of both atoms' shortest: V–N 8.6 per nm² at 2.03–2.39 Å, V–Al 8.6 per nm² at 2.41–2.76 Å", "structure": {"cell_A": [[3.102, 0.0, 0.0], [0.0, 14.915, 0.0], [0.0, 0.0, 50.4]], "symbols": "Al N Al N Al N Al N Al N Al N Al N Al N Al N Al N Al N Al N Al N Al N Al N Al N Al N Al N Al N Al N Al N Al N Al N Al N Al N Al N Al N Al N Al N Al N Al N Al N Al N Al N Al N Al N Al N Al N Al N Al N Al N Al N V B B V B B V B B V V B B V B B V B B V V B B V B B V B B V V B B V B B V B B V V B B V B B V B B V V B B V B B V B B V V B B V B B V B B V V B B V B B V B B V V B B V B B V B B V V B B V B B V B B V", "substrate_atoms": 84, "positions_from_the_learned_potential_A": [[3.1, 4.84, 7.67], [3.1, 3.09, 7.48], [1.55, 2.5, 8.24], [1.55, 0.6, 8.31], [1.55, 4.95, 10.15], [1.55, 3.06, 10.12], [3.1, 2.49, 11.0], [3.1, 0.59, 11.0], [3.1, 4.96, 12.8], [3.1, 3.07, 12.8], [1.55, 2.48, 13.69], [1.55, 0.58, 13.69], [1.55, 4.96, 15.48], [1.55, 3.07, 15.48], [0.0, 2.48, 16.38], [0.0, 0.58, 16.38], [3.1, 4.96, 18.17], [3.1, 3.07, 18.17], [1.55, 2.48, 19.07], [1.55, 0.58, 19.07], [1.55, 4.96, 20.83], [1.55, 3.07, 20.83], [0.0, 2.45, 21.66], [0.0, 0.57, 21.82], [0.0, 4.93, 23.48], [0.0, 3.07, 23.41], [1.55, 2.56, 24.26], [1.55, 0.66, 24.65], [3.1, 9.81, 7.67], [3.1, 8.06, 7.48], [1.55, 7.48, 8.24], [1.55, 5.58, 8.31], [1.55, 9.92, 10.15], [1.55, 8.04, 10.12], [3.1, 7.46, 11.0], [3.1, 5.56, 11.0], [3.1, 9.94, 12.8], [3.1, 8.04, 12.8], [1.55, 7.45, 13.69], [1.55, 5.55, 13.69], [1.55, 9.94, 15.48], [1.55, 8.04, 15.48], [0.0, 7.45, 16.38], [0.0, 5.55, 16.38], [3.1, 9.94, 18.17], [3.1, 8.04, 18.17], [1.55, 7.45, 19.07], [1.55, 5.55, 19.07], [1.55, 9.96, 20.88], [1.55, 8.06, 20.85], [0.0, 7.46, 21.7], [0.0, 5.56, 21.73], [0.0, 9.94, 23.64], [0.0, 8.01, 23.52], [1.55, 7.31, 24.32], [1.55, 5.44, 24.38], [3.1, 14.78, 7.67], [3.1, 13.03, 7.48], [1.55, 12.45, 8.24], [1.55, 10.55, 8.31], [1.55, 14.89, 10.15], [1.55, 13.01, 10.12], [3.1, 12.43, 11.0], [3.1, 10.53, 11.0], [3.1, 14.91, 12.8], [3.1, 13.01, 12.8], [1.55, 12.42, 13.69], [1.55, 10.52, 13.69], [1.55, 14.91, 15.48], [1.55, 13.01, 15.48], [0.0, 12.42, 16.38], [0.0, 10.52, 16.38], [3.1, 14.91, 18.17], [3.1, 13.01, 18.17], [1.55, 12.42, 19.07], [1.55, 10.52, 19.07], [1.55, 14.9, 20.88], [1.55, 13.0, 20.86], [0.0, 12.43, 21.74], [0.0, 10.52, 21.82], [0.0, 0.06, 23.67], [0.0, 13.08, 23.52], [1.55, 12.49, 24.37], [1.55, 10.58, 24.52], [0.0, 12.63, 42.92], [1.55, 14.12, 42.44], [1.55, 12.64, 41.47], [0.0, 14.13, 40.57], [1.55, 12.64, 39.74], [1.55, 14.13, 38.89], [0.0, 12.63, 38.03], [1.56, 14.13, 37.17], [1.55, 12.63, 36.23], [0.0, 14.13, 35.59], [1.56, 12.63, 33.93], [0.0, 14.13, 33.29], [0.0, 12.63, 32.35], [1.56, 14.13, 31.49], [0.0, 12.64, 30.65], [0.0, 14.12, 29.79], [1.56, 12.64, 28.93], [0.0, 14.09, 28.05], [0.01, 12.64, 27.05], [1.56, 14.27, 26.51], [0.0, 0.7, 42.92], [1.55, 2.19, 42.44], [1.55, 0.7, 41.47], [0.0, 2.19, 40.57], [1.55, 0.7, 39.74], [1.55, 2.19, 38.89], [0.0, 0.7, 38.03], [1.56, 2.19, 37.17], [1.55, 0.7, 36.23], [0.0, 2.19, 35.59], [1.56, 0.7, 33.93], [0.0, 2.19, 33.29], [0.0, 0.7, 32.35], [1.56, 2.19, 31.49], [0.0, 0.7, 30.65], [0.0, 2.2, 29.8], [1.56, 0.69, 28.98], [0.0, 2.21, 28.09], [0.0, 0.68, 27.28], [1.56, 2.01, 26.62], [0.0, 3.69, 42.92], [1.55, 5.18, 42.44], [1.55, 3.69, 41.47], [0.0, 5.18, 40.57], [1.55, 3.69, 39.74], [1.55, 5.18, 38.89], [0.0, 3.69, 38.03], [1.56, 5.18, 37.17], [1.55, 3.68, 36.23], [0.0, 5.18, 35.59], [1.56, 3.69, 33.93], [0.0, 5.18, 33.29], [0.0, 3.69, 32.35], [1.56, 5.18, 31.49], [0.0, 3.7, 30.63], [0.0, 5.18, 29.75], [1.56, 3.7, 28.92], [0.0, 5.17, 27.98], [0.01, 3.66, 27.07], [1.55, 5.2, 26.38], [0.0, 6.67, 42.92], [1.55, 8.16, 42.44], [1.55, 6.67, 41.47], [0.0, 8.16, 40.57], [1.55, 6.67, 39.74], [1.55, 8.16, 38.89], [0.0, 6.67, 38.03], [1.56, 8.16, 37.17], [1.55, 6.67, 36.23], [0.0, 8.16, 35.59], [1.56, 6.67, 33.93], [0.0, 8.16, 33.29], [0.0, 6.67, 32.35], [1.56, 8.16, 31.49], [0.0, 6.66, 30.64], [0.01, 8.16, 29.81], [1.56, 6.65, 28.94], [0.0, 8.15, 28.11], [0.0, 6.69, 27.09], [1.56, 8.29, 26.68], [0.0, 9.65, 42.92], [1.55, 11.14, 42.44], [1.55, 9.65, 41.47], [0.0, 11.14, 40.57], [1.55, 9.65, 39.74], [1.55, 11.14, 38.89], [0.0, 9.65, 38.03], [1.56, 11.14, 37.17], [1.55, 9.65, 36.23], [0.0, 11.14, 35.59], [1.56, 9.65, 33.93], [0.0, 11.14, 33.29], [0.0, 9.65, 32.35], [1.56, 11.14, 31.49], [0.0, 9.66, 30.65], [0.0, 11.16, 29.79], [1.56, 9.67, 28.99], [0.01, 11.19, 28.06], [0.0, 9.68, 27.24], [1.56, 11.06, 26.53]], "relaxed_positions_A": [[3.1, 4.84, 7.67], [3.1, 3.09, 7.48], [1.55, 2.5, 8.24], [1.55, 0.6, 8.31], [1.55, 4.95, 10.15], [1.55, 3.06, 10.12], [3.1, 2.49, 11.0], [3.1, 0.59, 11.0], [3.1, 4.96, 12.8], [3.1, 3.07, 12.8], [1.55, 2.48, 13.69], [1.55, 0.58, 13.69], [1.55, 4.96, 15.48], [1.55, 3.07, 15.48], [0.0, 2.48, 16.38], [0.0, 0.58, 16.38], [3.1, 4.96, 18.17], [3.1, 3.07, 18.17], [1.55, 2.48, 19.07], [1.55, 0.58, 19.07], [1.55, 4.97, 20.84], [1.55, 3.07, 20.82], [0.0, 2.45, 21.67], [0.0, 0.57, 21.8], [0.0, 4.92, 23.48], [0.0, 3.06, 23.41], [1.55, 2.61, 24.3], [1.55, 0.68, 24.66], [3.1, 9.81, 7.67], [3.1, 8.06, 7.48], [1.55, 7.48, 8.24], [1.55, 5.58, 8.31], [1.55, 9.92, 10.15], [1.55, 8.04, 10.12], [3.1, 7.46, 11.0], [3.1, 5.56, 11.0], [3.1, 9.94, 12.8], [3.1, 8.04, 12.8], [1.55, 7.45, 13.69], [1.55, 5.55, 13.69], [1.55, 9.94, 15.48], [1.55, 8.04, 15.48], [0.0, 7.45, 16.38], [0.0, 5.55, 16.38], [3.1, 9.94, 18.17], [3.1, 8.04, 18.17], [1.55, 7.45, 19.07], [1.55, 5.55, 19.07], [1.55, 9.96, 20.9], [1.55, 8.06, 20.85], [0.0, 7.47, 21.74], [0.0, 5.57, 21.72], [0.0, 9.93, 23.69], [0.0, 8.01, 23.55], [1.55, 7.28, 24.38], [1.55, 5.41, 24.37], [3.1, 14.78, 7.67], [3.1, 13.03, 7.48], [1.55, 12.45, 8.24], [1.55, 10.55, 8.31], [1.55, 14.89, 10.15], [1.55, 13.01, 10.12], [3.1, 12.43, 11.0], [3.1, 10.53, 11.0], [3.1, 14.91, 12.8], [3.1, 13.01, 12.8], [1.55, 12.42, 13.69], [1.55, 10.52, 13.69], [1.55, 14.91, 15.48], [1.55, 13.01, 15.48], [0.0, 12.42, 16.38], [0.0, 10.52, 16.38], [3.1, 14.91, 18.17], [3.1, 13.01, 18.17], [1.55, 12.42, 19.07], [1.55, 10.52, 19.07], [1.55, 14.89, 20.89], [1.55, 13.0, 20.85], [0.0, 12.43, 21.76], [0.0, 10.52, 21.83], [0.0, 0.09, 23.7], [0.0, 13.1, 23.52], [1.55, 12.52, 24.4], [1.55, 10.6, 24.54], [-0.0, 12.63, 42.96], [1.55, 14.12, 42.48], [1.55, 12.63, 41.51], [0.0, 14.12, 40.61], [1.55, 12.63, 39.78], [1.55, 14.13, 38.93], [0.0, 12.63, 38.08], [1.55, 14.12, 37.21], [1.55, 12.63, 36.27], [0.0, 14.12, 35.63], [1.55, 12.63, 33.97], [0.0, 14.12, 33.33], [0.0, 12.63, 32.39], [1.55, 14.12, 31.53], [0.0, 12.63, 30.68], [0.0, 14.12, 29.83], [1.55, 12.63, 28.95], [0.0, 14.09, 28.08], [0.0, 12.64, 27.09], [1.55, 14.27, 26.53], [-0.0, 0.7, 42.96], [1.55, 2.19, 42.48], [1.55, 0.7, 41.51], [0.0, 2.19, 40.61], [1.55, 0.7, 39.78], [1.55, 2.19, 38.93], [0.0, 0.7, 38.08], [1.55, 2.19, 37.21], [1.55, 0.7, 36.27], [0.0, 2.19, 35.63], [1.55, 0.7, 33.97], [0.0, 2.19, 33.33], [0.0, 0.7, 32.39], [1.55, 2.19, 31.53], [0.0, 0.7, 30.68], [0.0, 2.2, 29.83], [1.55, 0.69, 29.0], [0.0, 2.21, 28.11], [0.0, 0.68, 27.3], [1.55, 2.01, 26.64], [-0.0, 3.68, 42.96], [1.55, 5.17, 42.48], [1.55, 3.68, 41.51], [0.0, 5.18, 40.61], [1.55, 3.68, 39.78], [1.55, 5.18, 38.93], [0.0, 3.68, 38.08], [1.55, 5.17, 37.21], [1.55, 3.68, 36.27], [0.0, 5.17, 35.63], [1.55, 3.68, 33.97], [0.0, 5.17, 33.33], [0.0, 3.68, 32.39], [1.55, 5.18, 31.53], [0.0, 3.69, 30.66], [0.0, 5.17, 29.78], [1.55, 3.7, 28.93], [0.0, 5.17, 27.99], [0.0, 3.66, 27.08], [1.55, 5.2, 26.38], [-0.0, 6.67, 42.96], [1.55, 8.16, 42.48], [1.55, 6.67, 41.51], [0.0, 8.16, 40.61], [1.55, 6.67, 39.78], [1.55, 8.16, 38.93], [0.0, 6.67, 38.08], [1.55, 8.16, 37.21], [1.55, 6.67, 36.27], [0.0, 8.16, 35.63], [1.55, 6.67, 33.97], [0.0, 8.16, 33.33], [0.0, 6.67, 32.39], [1.55, 8.16, 31.53], [0.0, 6.65, 30.67], [0.0, 8.15, 29.84], [1.55, 6.65, 28.95], [0.0, 8.15, 28.12], [0.0, 6.69, 27.12], [1.55, 8.3, 26.67], [-0.0, 9.65, 42.96], [1.55, 11.14, 42.48], [1.55, 9.65, 41.51], [0.0, 11.14, 40.61], [1.55, 9.65, 39.78], [1.55, 11.14, 38.93], [0.0, 9.65, 38.08], [1.55, 11.14, 37.21], [1.55, 9.65, 36.27], [0.0, 11.14, 35.63], [1.55, 9.65, 33.97], [0.0, 11.14, 33.33], [0.0, 9.65, 32.39], [1.55, 11.14, 31.53], [0.0, 9.65, 30.68], [0.0, 11.15, 29.83], [1.55, 9.66, 29.02], [0.0, 11.18, 28.09], [0.0, 9.68, 27.26], [1.55, 11.06, 26.55]], "largest_force_eV_per_A": 0.062}, "run_times": ["structure search with the learned potential PET-MAD and D3 (184 atoms): 324 s on 16 vCPUs (AMD EPYC).", "r²SCAN+rVV10 potentials and edges of a bulk crystal in our DFT code (4 atoms): 4 s on 16 vCPUs (AMD EPYC).", "HSE06 band edges of a bulk crystal in our DFT code (4 atoms): 8 s on 16 vCPUs (Intel Xeon).", "r²SCAN+rVV10 relaxation of a slab in our DFT code, 3 runs (84 to 184 atoms): 34 to 655 s each on 16 vCPUs (AMD EPYC).", "r²SCAN+rVV10 single point of a slab in our DFT code, 3 runs (84 to 184 atoms): 22 to 279 s each on 16 vCPUs (AMD EPYC, Intel Xeon)."]}